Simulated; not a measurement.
{"reaction": "Al(CH3CH(CH3)O)(CH3)2 + O → Al(CH3CH(CH3)O)(CH2)(CH3) + OH", "what": "Abstraction in the gas: O takes H from C.", "abbreviations": {"CH3CH(CH3)O": "isopropoxide"}, "about": "One reaction of two uncharged molecules in the gas. The first is a precursor for atomic layer or chemical vapour deposition, a fragment of one or the product of its earlier exchanges, and the other a co-reactant, etchant, by-product or radical that it may meet. Such reactions run where doses overlap, and are only analogues of those on a surface. The reaction was listed by rule, so the same pair may react faster in another way, and its molecules may never have been made. Each is taken as a monomer, though some, such as BH3 and many of Al's, dimerise. Formulas show which atoms are joined, and no multiple bonds.", "method": {"program": "PySCF 2.15.1, in Gaussian basis sets with density fitting. Elements beyond Kr have scalar-relativistic core potentials, and lighter ones no relativity.", "search": "The learned potential OrbMol-v2 searched each molecule's shapes, conformers and spins. It sought the path from random guesses with the bonds half made, and by drawing the free molecules together, and followed each saddle down on both sides. Isomers of one complex are taken to interconvert freely.", "structures": "The lowest few forms of each molecule and the lowest path's saddles were relaxed in ωB97X-D3(BJ), in def2-TZVP with def2-SVP on C and H. So were that path's intermediates, and the reactants' complex and the deepest one where the potential binds them by over 34 kJ/mol, in one whole spin. That functional also gave the harmonic vibrations (by finite differences), the dipoles, the Mayer bond orders and the Hirshfeld charges, whose free atoms are spherical, spin-restricted Hartree–Fock ones.", "energies": "Single points on those structures in def2-TZVPD, with no counterpoise correction. ωB97M-V is the main method, and each molecule has the spin that is lowest in it. Open shells are unrestricted, and so is a singlet saddle, pair's complex or molecule with a partly filled d shell, where ωB97X-D3(BJ) finds that lower. Those states were tested for stability only in that functional, from which the others start. The d⁰ molecules of Cr, Ru and Os were tested too, unless a doubt says otherwise, but are taken as open shells only where all four functionals prefer that by 8 kJ/mol or more, since exact exchange favours it. Other singlet molecules are restricted and untested. r²SCAN has no exact exchange, and usually puts barriers too low. Spin–orbit coupling is left out, but for the levels of free O, OH and halogen atoms, which are from separate first-order PBE0 runs in our DFT code.", "CCSD(T)": "On restricted Hartree–Fock orbitals with a frozen core, in def2-TZVPP, plus MP2's change on going to def2-QZVPP. It isn't extrapolated to a complete basis. Transition metals' outer s and p shells, and the d shells of Ga to Br and In to I, are correlated in these valence bases with no counterpoise correction, which overbinds their saddles and complexes (by up to 26 kJ/mol, or 39%, in a few tests in MP2).", "thermal_terms": "Ideal gases at 1 bar, of rigid rotors with unscaled harmonic vibrations, each in one conformer. The entropy of modes under about 100 cm⁻¹ is damped by Grimme's formula. All the methods share these terms.", "rates": "Transition-state theory from the free reactants over each saddle, with Eckart's tunnelling. That is in series with their meeting, as hard spheres 5 Å across, and with the products' parting, by detailed balance with such a meeting (or for a single product, with its falling apart at kT/h). They're forward rates, in the limit of high pressure, with any complex in a steady state. An error of 10 kJ/mol changes one eightfold at 300 °C. The shared entropies' error can be tenfold too, and isn't in the spread."}, "known_errors": ["Against measurements on small molecules, ωB97M-V missed three of our five marks. Its reaction enthalpies are off by 7 kJ/mol on average (8%) in 27 cases with no transition metal, which passed, and by 20 (24%) in 14 with one, which missed. Its 16 rates of abstraction are off threefold on average, which passed. Its 12 other rates are off twentyfold, and their changes between like cases by 106%, which missed. The worst are its only two of transition metals: Ti(NMe2)4 with NH3 is ten million times too slow, for no known reason, and Fe(CO)4 with H2, which changes spin, 20,000 times too fast. Its 20 activation energies are off by 7 kJ/mol (42%), which missed. In that order CCSD(T), which lacks that Ti case, is off by 6%, 16%, elevenfold, eightfold and 21%. Four more cases have no calculated rate. Nearly all the rates are of silanes and germanes, and none is of Mo, W, Ru, Rh or Ir, nor of an exchange between centres, a silylation, an addition to an oxo or a transfer of O.", "In 47 random cases with a rate, most of them small, a separate search from other random starts gave one over ten times higher in 1 (2%), by 300,000 times, and over ten times lower in 2.", "DFT refines only the potential's lowest saddle for a stage, unless that fails. "], "molecules": {"Al(CH3CH(CH3)O)(CH3)2": {"spin": "singlet", "reacting_bonds": ["C–H 1.10 Å, order 0.93"], "charges_e": ["Al +0.61", "C -0.31"], "dipole_D": 0.99, "symmetry_number": 1}, "O": {"spin": "triplet", "dipole_D": 0.0, "symmetry_number": 1}, "Al(CH3CH(CH3)O)(CH2)(CH3)": {"spin": "doublet", "charges_e": ["Al +0.58"], "dipole_D": 1.12, "symmetry_number": 1}, "OH": {"spin": "doublet", "reacting_bonds": ["O–H 0.98 Å, order 0.99"], "charges_e": ["O -0.17"], "dipole_D": 1.75, "symmetry_number": 1}}, "reaction_enthalpy_at_298_K_kJ_mol": {"ωB97M-V": -15.3, "PW6B95-D3(BJ)": -13.4, "PBE0-D3(BJ)": -20.0, "r²SCAN-D4": -37.5, "CCSD(T)": -13.1, "range": "24.4 kJ/mol, 123% of their mean size", "signs": "agree"}, "of_which_zero_point_kJ_mol": -11.0, "reaction_entropy_at_298_K_J_mol_K": 19.5, "ωB97M-V_reaction_free_energy_at_1_bar_kJ_mol": {"100 °C": -22.9, "200 °C": -25.5, "300 °C": -28.1, "400 °C": -30.9}, "paths": [{"whole_spin": "triplet", "tries": 224, "path": "The lowest found. A lower one may exist.", "stages": [{"saddle_between": "the reactants' complex and the products' complex, by descents on the potential, whose saddle is like this one", "imaginary_mode_cm-1": "1580i", "enthalpy_over_the_free_reactants_at_298_K_kJ_mol": {"ωB97M-V": -104.6, "PW6B95-D3(BJ)": -113.0, "PBE0-D3(BJ)": -118.2, "r²SCAN-D4": -153.6, "range": "49.0 kJ/mol, 40% of their mean size", "signs": "agree"}, "of_which_zero_point_kJ_mol": -13.2, "entropy_at_298_K_J_mol_K": -139.3, "parting": ["C–H 1.29 Å, order 0.53"], "forming": ["O–H 1.21 Å, order 0.43"], "other_bonds_between_the_two": ["Al–O 1.77 Å, order 0.99", "C–O 2.38 Å, order 0.13"], "charge_on_the_first_reactants_atoms_e": 0.34, "spin_on_them": 1.4, "structure_Å": "Al 0.00 0.00 0.00; C -1.39 -1.80 1.05; H -1.15 -2.80 0.67; H -1.52 -1.59 2.12; H -1.94 -0.97 0.22; C 0.59 1.03 1.53; H 1.48 0.58 2.00; H 0.88 2.05 1.22; H -0.20 1.13 2.30; C 0.31 -2.59 -2.20; H -0.75 -2.35 -1.98; H 0.70 -3.24 -1.41; H 0.35 -3.14 -3.15; C 1.13 -1.30 -2.28; H 2.17 -1.57 -2.54; C 0.60 -0.35 -3.34; H 0.63 -0.81 -4.34; H -0.45 -0.08 -3.12; H 1.20 0.57 -3.37; O 1.18 -0.66 -1.02; O -1.69 -0.04 -0.51"}], "lowest_complexes_found": [{"what": "the products' complex", "enthalpy_over_the_free_reactants_at_298_K_kJ_mol": {"ωB97M-V": -220.3, "PW6B95-D3(BJ)": -223.3, "PBE0-D3(BJ)": -225.1, "r²SCAN-D4": -261.6, "range": "41.3 kJ/mol, 18% of their mean size", "signs": "agree"}, "entropy_at_298_K_J_mol_K": -116.2, "parting": ["C–H 3.34 Å, order 0.00"], "forming": ["O–H 0.96 Å, order 0.94"], "other_bonds_between_the_two": ["Al–O 1.72 Å, order 1.17"], "charge_on_the_first_reactants_atoms_e": 0.42, "spin_on_them": 1.96}, {"what": "the reactants' complex", "enthalpy_over_the_free_reactants_at_298_K_kJ_mol": {"ωB97M-V": -146.0, "PW6B95-D3(BJ)": -154.9, "PBE0-D3(BJ)": -152.7, "r²SCAN-D4": -186.3, "range": "40.3 kJ/mol, 25% of their mean size", "signs": "agree"}, "entropy_at_298_K_J_mol_K": -122.0, "parting": ["C–H 1.09 Å, order 0.95"], "forming": ["O–H 3.02 Å, order 0.00"], "other_bonds_between_the_two": ["Al–O 1.76 Å, order 1.06"], "charge_on_the_first_reactants_atoms_e": 0.3, "spin_on_them": 1.04}]}], "rates": {"°C": [100, 200, 300, 400], "log10_rate_constant_cm3_per_molecule_and_s": {"ωB97M-V": [-9.2, -9.2, -9.1, -9.1], "PW6B95-D3(BJ)": [-9.2, -9.2, -9.1, -9.1], "PBE0-D3(BJ)": [-9.2, -9.2, -9.1, -9.1], "r²SCAN-D4": [-9.2, -9.2, -9.1, -9.1], "range": [0.0, 0.0, 0.0, 0.0]}, "ωB97M-V_log10_chance_per_collision": [0.0, 0.0, 0.0, 0.0], "ωB97M-V_limited_at_300_°C_by": "the reactants' meeting, so this is only a ceiling, and the need to line up can make the real rate far lower", "ωB97M-V_tunnelling_factor_at_the_highest_saddle": [1.0, 1.0, 1.0, 1.0]}, "doubts": ["Some of these results are doubtful; see the notes after them."], "notes_on_the_results": {"doubts": ["Its highest saddle lies below the free reactants in electronic energy, where transition-state theory overstates the rate. No barrier was sought on the way into the complex before it.", "At 100 °C and 1 bar a complex's free energy in ωB97M-V is 154 kJ/mol under both the free reactants' and the products'. So once collisions have cooled it the pair can be held there, and the products may come far more slowly than this rate, which counts only free reactants."]}, "run_times": ["search over shapes, conformers and spins, with the learned potential OrbMol-v2, 3 runs (2 to 20 atoms): 9 to 78 s each on 4 vCPUs (AMD EPYC, Intel Xeon).", "ωB97X-D3(BJ) relaxations and vibrations, and single points in four functionals, in PySCF, 2 runs (19 to 20 atoms): 726 to 1,103 s each on 8 vCPUs (AMD EPYC).", "ωB97X-D3(BJ) relaxations and vibrations, and single points in four functionals, in PySCF, 2 runs (1 to 2 atoms): 5 to 7 s each on 4 vCPUs (AMD EPYC).", "search for a reaction's path, with the learned potential OrbMol-v2, 2 runs (21 atoms): 602 to 804 s each on 16 vCPUs (AMD EPYC, Intel Xeon).", "ωB97X-D3(BJ) saddle search and vibrations, and single points in four functionals, in PySCF (21 atoms): 2,104 s on 8 vCPUs (AMD EPYC).", "ωB97X-D3(BJ) relaxation of a complex, its vibrations, and single points in four functionals, in PySCF, 2 runs (21 atoms): 2,054 to 2,265 s each on 8 vCPUs (AMD EPYC).", "CCSD(T) in a triple-zeta basis, and MP2 in that and a quadruple-zeta one, in PySCF (20 atoms): 2,099 s on 16 vCPUs (Intel Xeon).", "CCSD(T) in a triple-zeta basis, and MP2 in that and a quadruple-zeta one, in PySCF, 2 runs (1 to 2 atoms): 5 s each on 4 vCPUs (AMD EPYC).", "CCSD(T) in a triple-zeta basis, and MP2 in that and a quadruple-zeta one, in PySCF (19 atoms): 11,854 s on 32 vCPUs (Intel Xeon)."]}